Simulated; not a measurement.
{"formula": "Ga4GeS7", "space_group": "Pc", "property": "orbital make-up of the electronic states", "method": {"name": "r²SCAN, with Löwdin's projections of the states", "program": "our DFT code", "known_error": "In our tests on 61 crystals, our DFT code and VASP agreed within 0.05 eV on a centre and 1 point on a share nine times in ten, but another choice of orbitals often changes a share by 10 to 60% of itself, and typically moves a centre by 0.1 eV, or by 0.3 for an early metal's d and 0.7 for a metal's p."}, "notes": ["Our DFT code projects the states on free atoms' orbitals, made orthogonal by Löwdin's method, and our own script averages over energy, so counts and shares are approximate.", "A shell's centre is the mean energy of the middle 80% of its filled states, over all its element's atoms, and its marks are the means around their 10% and 90% points. Its count includes its share of the bonds, so a formally empty shell has one too.", "Energies are from the valence-band top, and states are counted down to −17 eV. A shell may have gaps between its marks, so its centre is a mean and needn't be a level. Weight in a distant band can pull a mark far out, and the centre too.", "The shares of the highest filled and the lowest empty state are means over any states that are degenerate with them. Those within 0.3 eV can differ, since a flatter band nearby can outweigh that state.", "The rest of the states lies in shells that aren't named, such as most elements' outer s, or in no orbital, as between the atoms.", "The remaining notes are on the crystal's structure and ground state.", "The gap in r²SCAN is typically 20 to 30% too narrow, by our tests."], "structure": {"cell": {"a": 7.221, "b": 6.451, "c": 12.467, "beta": 107.14}, "sites": [["Ga", "2a", 0, 0.0748, 0], ["Ga", "2a", 0.2566, 0.4228, 0.5094], ["Ga", "2a", 0.3794, 0.2497, 0.2459], ["Ga", "2a", 0.5153, 0.0823, 0.0035], ["Ge", "2a", 0.8726, 0.3213, 0.223], ["S", "2a", 0.0976, 0.0572, 0.1937], ["S", "2a", 0.2206, 0.2492, 0.9305], ["S", "2a", 0.3569, 0.4192, 0.6951], ["S", "2a", 0.4866, 0.2566, 0.4415], ["S", "2a", 0.6151, 0.0608, 0.1971], ["S", "2a", 0.7324, 0.2665, 0.95], ["S", "2a", 0.9668, 0.2579, 0.4321]], "relaxed_in": "r²SCAN", "starting_structure": "a guess, made by putting other elements into another crystal's structure, and relaxing or resizing it with learned potentials"}, "values": {"filled_shells": {"Ga 4s": {"electrons_per_atom": 1.0, "centre_eV": -7.47, "lower_mark_eV": -13.5, "upper_mark_eV": -4.1}, "Ga 4p": {"electrons_per_atom": 1.7, "centre_eV": null, "lower_mark_eV": null, "upper_mark_eV": -1.8}, "Ge 4s": {"electrons_per_atom": 1.8, "centre_eV": -5.81, "lower_mark_eV": -9.8, "upper_mark_eV": -0.5}, "Ge 4p": {"electrons_per_atom": 1.8, "centre_eV": null, "lower_mark_eV": null, "upper_mark_eV": -0.4}, "S 3p": {"electrons_per_atom": 4.5, "centre_eV": -2.47, "lower_mark_eV": -5.8, "upper_mark_eV": -0.5}}, "shares_within_0.3_eV_of_the_valence_band_top_percent": {"S 3p": 80, "Ge 4s": 8, "Ge 4p": 8, "Ga 4p": 2, "the rest": 2}, "shares_within_0.3_eV_of_the_conduction_band_bottom_percent": {"Ga 4s": 27, "S 3p": 19, "Ge 4p": 19, "Ga 4p": 14, "Ge 4s": 1, "the rest": 19}, "shares_of_the_highest_filled_state_percent": {"S 3p": 70, "Ge 4s": 13, "Ge 4p": 12, "Ga 4p": 2, "the rest": 3}, "shares_of_the_lowest_empty_state_percent": {"Ga 4s": 41, "S 3p": 22, "Ga 4p": 9, "Ge 4p": 8, "Ge 4s": 1, "the rest": 20}}, "ground_state": {"method": "r²SCAN", "program": "our DFT code", "energy_above_hull_meV_per_atom": 7, "magnetic_order": "none"}, "notes_on_the_results": {"notes": ["Part of Ga 4p lies far down, among the s bands, which pull its lower mark down to −13.1 eV, and can pull its centre too, which comes out at −6.03 eV, so neither is given as a value.", "Part of Ge 4p lies far down, among the s bands, which pull its lower mark down to −11.1 eV, and can pull its centre too, which comes out at −3.08 eV, so neither is given as a value."]}, "run_times": {"this_property": ["Our DFT code, r²SCAN single point with density of states (24 atoms, 48 k-points, 360-point k-mesh for the density of states): 2.8 min on 16 vCPUs (AMD EPYC)."]}}